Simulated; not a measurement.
{"formula": "CaAgZn5", "space_group": "Pnma", "property": "plasma frequency and Fermi velocity", "method": {"name": "r²SCAN", "program": "The DFT code and BoltzTraP2 26.3.1", "known_error": "In our tests on 28 metals, its plasma frequencies missed the measured ones by 13% in the median and were mostly too high, most of all in the magnets Fe and FeSn, at 1.7 and 2.6 times the measured."}, "notes": ["BoltzTraP2 interpolated the bands from 1352 irreducible k-points. The sums over the Fermi surface are at 300 K, without spin–orbit coupling. The plasma frequency is Drude's, unscreened. All electrons are taken to have one mean free path λ, which isn't calculated. Correlations that make electrons heavier are left out."], "structure": {"cell": {"a": 8.378, "b": 5.166, "c": 10.777}, "sites": [["Ca", "4c", 0.2388, 0.25, 0.0626], ["Ag", "4c", 0.3622, 0.25, 0.3624], ["Zn", "4c", 0.0898, 0.25, 0.5172], ["Zn", "4c", 0.1889, 0.25, 0.7505], ["Zn", "4c", 0.443, 0.25, 0.6016], ["Zn", "8d", 0.063, 0.0078, 0.3124]], "relaxed_in": "r²SCAN", "starting_structure": "a guess, made by putting other elements into another crystal's structure, and relaxing or resizing it with learned potentials"}, "values": {"plasma_frequency_eV": 3.15, "rms_fermi_velocity_1e5_m_per_s": 5.46, "resistivity_times_mean_free_path_1e-16_ohm_m2": 29.8, "lowest_plasma_frequency_eV": 2.97, "highest_plasma_frequency_eV": 3.38, "resistivity_times_mean_free_path_along_best_axis_1e-16_ohm_m2": 26.8, "resistivity_times_mean_free_path_along_worst_axis_1e-16_ohm_m2": 33.5}, "ground_state": {"method": "r²SCAN", "program": "dft", "energy_above_hull_meV_per_atom": 0, "magnetic_order": "none"}, "notes_on_the_results": {"notes": ["The plasma frequency is 3.38 eV along a, 3.08 along b and 2.97 along c, with a root mean square of 3.15. On their own k-mesh, these sums have 0.21 states per eV and atom at the Fermi level.", "The resistivity times λ is 26.8 × 10⁻¹⁶ Ω m² along a, 30.0 along b and 33.5 along c, with a harmonic mean of 29.8."]}, "run_times": {"this_property": ["r²SCAN single point with band energies, 10 runs (28 atoms, 96 k-points): from 44 s (bands at 40 k-points) to 3.9 min (bands at 676 k-points) on 16 vCPUs (Intel Xeon), summing to 24 min.", "BoltzTraP2, band interpolation and Boltzmann transport, 5 runs (28 atoms): from 4 s (6 bands, 40 irreducible k-points) to 12 s (10 bands, 1,352 irreducible k-points) on 4 vCPUs (AMD EPYC), summing to 33 s.", "Together these used 6.5 vCPU-hours."]}}